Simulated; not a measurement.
{"title": "Ordered monolayers of R–OH (R = octyl) on bare monoclinic ZrO₂(-111)", "method": "Plane-wave PAW DFT in VASP 6.6.1, at 0 K with no vibrations. rev-vdW-DF2 relaxed the structures, and r²SCAN+rVV10, optB88-vdW and BEEF-vdW are single points on those. The three vdW-DFs use VASP's recommended PAW datasets at 500 eV, and r²SCAN+rVV10 harder ones at 600 eV. The single points have real-space projectors, a dipole correction and on a metal a finer mesh of k-points than the relaxations. Smearing is Gaussian, of 0.15 eV on a metal and otherwise 0.03, and energies are extrapolated to none. At each density, rigid molecules with extended chains were packed from random starts, the learned potential PET-MAD-S with D3 relaxed and varied the best of those, and DFT relaxed the lowest few. The free molecule is the lowest of up to four conformers, with its chain extended. A second search on the potential began from the lowest arrangements of the heads and their protons that it had found with ethyl tails.", "known_errors": "This kind of calculation missed our marks against measured monolayers, each of which was compared at its measured density, or else at the one with the lowest energy per molecule. For 33 layers the change of work function was off by 0.5 to 0.6 eV (69 to 87%, by the functional), mostly too negative, which is about as poor as guessing one value. Only 8 of those were measured from a clean face, and there rev-vdW-DF2 was off by 0.4 eV (56%). The tilts of 22 were off by 23° (109%), mostly too large. The thicknesses of 13 were off by 18%, and the densities of 18 by 19%, both mostly too small. The energies are unchecked. A second, harder search of 55 random layers found a packing over 0.1 eV lower for 3 of them, by up to 0.3 eV (16%). It moved their changes of work function, which depend strongly on the packing, by about 0.14 eV (12%) on average, and by up to 1.6 eV. Finer k-points moved 16 layers' energies by at most 0.02 eV (0.3% on average). The layer is a perfect crystal with at most three molecules in its cell, on a flat face. So small a cell can space the heads unevenly, which overstates a layer's crowding. A real layer has disordered chains, domains and pinholes, and may rebuild the face, as thiolates do on Cu, Ag and Au by binding adatoms. The search started from the stated form of the head, with acidic protons free to move, so another form may be lower. No barrier to forming the layer, or to its falling apart, was calculated. The energies leave out the entropy that a gas loses on binding, and any solvent, so they don't by themselves say which density forms. ", "face": {"name": "bare monoclinic ZrO₂(-111)", "made": "The slab was cut from the bulk crystal, with 3 trilayers, of which the lowest is held. Its back is bare and relaxed. It keeps the lattice constants of r²SCAN+rVV10, and was relaxed again in each layer's own cell."}, "molecule": {"formula": "C₈H₁₈O", "smiles": "OCCCCCCCC", "R": "octyl"}, "equation": "R–OH → RO* + H*", "notation": "* marks what is on the face, and a negative energy is downhill from the clean face and the gas. The H* is on one of the face's anions. A tilt is from the face's normal, and the thickness runs from the clean face's highest atom to each molecule's highest, both other than H, and is averaged over the cell's molecules. The change of work function is that of the vacuum level over the face, against that under the slab. It leaves out band bending.", "layers": [{"molecules_per_nm²": 4.51, "area_per_molecule_Å²": 22.2, "molecules_in_the_cell": 2, "k_points": "3×3", "energy_of_the_equation_per_molecule_eV": {"rev-vdW-DF2": -1.81, "r²SCAN+rVV10": -1.97, "optB88-vdW": -2.14, "BEEF-vdW": -1.26}, "energy_per_area_in_rev-vdW-DF2_eV_per_nm²": -8.2, "change_of_work_function_eV": {"rev-vdW-DF2": -1.52, "r²SCAN+rVV10": -1.49, "optB88-vdW": -1.52, "BEEF-vdW": -1.45}, "tilt_of_each_tail_degrees": [42, 41], "thickness_Å": 9.0, "gauche_bonds_within_the_cell's_tails": 0, "each_molecule's_bonds_to_the_face_Å": ["O–Zr 2.12", "O–Zr 2.34"], "packings_relaxed_with_the_potential": 440, "DFT's_other_packings_above_it_eV_per_molecule": [0.01, 0.08], "notes_on_the_results": {"doubts": ["Protons moved as it relaxed. In each cell the molecules have given 1 to the face, where by the equation they give 2. The values are of the relaxed structure."]}}, {"molecules_per_nm²": 2.25, "area_per_molecule_Å²": 44.3, "molecules_in_the_cell": 1, "k_points": "3×3", "energy_of_the_equation_per_molecule_eV": {"rev-vdW-DF2": -1.99, "r²SCAN+rVV10": -2.21, "optB88-vdW": -2.33, "BEEF-vdW": -1.35}, "energy_per_area_in_rev-vdW-DF2_eV_per_nm²": -4.5, "change_of_work_function_eV": {"rev-vdW-DF2": -1.05, "r²SCAN+rVV10": -1.02, "optB88-vdW": -1.05, "BEEF-vdW": -0.97}, "tilt_of_each_tail_degrees": [75], "thickness_Å": 4.3, "gauche_bonds_within_the_cell's_tails": 0, "each_molecule's_bonds_to_the_face_Å": ["O–Zr 2.01"], "packings_relaxed_with_the_potential": 212, "DFT's_other_packings_above_it_eV_per_molecule": [0.07, 0.08, 0.09]}], "between_the_densities": {"molecules_per_nm²_with_the_lowest_energy_per_molecule": {"rev-vdW-DF2": 2.25, "r²SCAN+rVV10": 2.25, "optB88-vdW": 2.25, "BEEF-vdW": 2.25}, "one_density_is_within_0.05_eV_of_the_lowest_in_every_method": true, "energy_of_each_added_molecule_eV": {"from 2.25 to 4.51 per nm²": {"rev-vdW-DF2": -1.6, "r²SCAN+rVV10": -1.7, "optB88-vdW": -1.9, "BEEF-vdW": -1.2}}, "note": "An added molecule's energy is a small difference between two layers, which magnifies their errors several times."}, "structure_of_one_layer": {"molecules_per_nm²": 4.51, "cell_Å": [[6.32, 3.705, 0.0], [-5.65, 3.705, 0.0], [0.0, 0.0, 42.0]], "atoms_Å": ["O -3.97 3.23 1.00 held", "O 5.03 4.15 1.45 held", "O -1.21 4.24 1.54 held", "Zr -2.44 2.35 1.90 held", "O 2.58 4.36 1.93 held", "Zr 3.83 2.60 2.15 held", "Zr 0.66 3.83 2.43 held", "O 1.80 2.03 2.14 held", "Zr 0.59 0.35 2.43 held", "O 0.23 5.85 2.95 held", "O -0.56 2.26 3.15 held", "O -3.38 3.10 3.50 held", "O 3.77 2.97 4.14", "O 1.05 3.91 4.52", "O 0.25 0.32 4.75", "Zr -0.10 5.77 5.06", "O -1.40 4.17 5.23", "Zr -0.27 2.31 5.34", "Zr -3.36 3.57 5.52", "O -2.22 1.72 5.62", "Zr 2.79 3.87 5.78", "O 1.81 1.87 6.09", "O 1.65 5.70 6.31", "O 4.53 2.93 6.65", "O -0.21 2.80 7.39", "O -3.00 3.64 7.71", "O 2.46 3.76 7.90", "Zr 1.53 1.78 8.25", "O 0.22 0.20 8.49", "Zr 2.07 5.76 8.57", "Zr 4.54 3.31 8.61", "O 0.11 5.19 8.88", "Zr -1.25 3.59 8.98", "O -2.21 1.58 9.16", "O -2.34 5.46 9.38", "O 0.53 2.69 9.94", "O 1.44 -1.09 10.61", "C 0.31 -0.69 11.37", "C 0.51 -0.95 12.86", "C 1.22 -2.27 13.17", "C 1.28 -2.56 14.66", "C 2.09 -3.80 15.02", "C 2.17 -4.05 16.53", "C 2.96 -5.30 16.90", "C 3.07 -5.51 18.41", "H 0.07 0.38 11.21", "H -0.57 -1.26 11.01", "H -0.49 -0.94 13.35", "H 1.07 -0.12 13.32", "H 2.25 -2.24 12.76", "H 0.73 -3.11 12.63", "H 1.71 -1.69 15.19", "H 0.25 -2.66 15.06", "H 1.65 -4.69 14.52", "H 3.11 -3.71 14.60", "H 2.63 -3.17 17.01", "H 1.15 -4.12 16.95", "H 2.49 -6.18 16.44", "H 3.97 -5.24 16.46", "H 3.58 -4.66 18.89", "H 2.07 -5.60 18.87", "H 3.64 -6.43 18.66", "O 3.82 -0.47 11.22", "C 4.04 0.55 12.22", "C 3.97 0.04 13.66", "C 4.85 -1.17 14.01", "C 4.88 -1.42 15.52", "C 5.67 -2.66 15.94", "C 5.75 -2.86 17.46", "C 6.51 -4.12 17.87", "C 6.62 -4.32 19.38", "H 5.05 0.93 12.02", "H 3.33 1.38 12.06", "H 2.93 -0.18 13.94", "H 4.28 0.90 14.29", "H 5.88 -1.01 13.63", "H 4.47 -2.06 13.48", "H 5.30 -0.53 16.03", "H 3.84 -1.51 15.89", "H 5.22 -3.56 15.48", "H 6.70 -2.60 15.53", "H 6.22 -1.98 17.93", "H 4.72 -2.91 17.88", "H 6.03 -5.01 17.41", "H 7.53 -4.08 17.43", "H 7.13 -3.48 19.86", "H 5.62 -4.40 19.84", "H 7.17 -5.24 19.63", "H 0.29 2.16 10.72", "H -2.84 2.97 11.13"]}, "run_times": ["rev-vdW-DF2 relaxation of a molecule in VASP, with the learned potential PET-MAD-S choosing the steps, 2 runs (27 atoms): 233 to 370 s each on 32 vCPUs (AMD EPYC).", "single points of a molecule in VASP, in rev-vdW-DF2, optB88-vdW, BEEF-vdW (27 atoms): 374 s on 32 vCPUs (AMD EPYC).", "single points of a molecule in VASP, in r²SCAN+rVV10 (27 atoms): 314 s on 32 vCPUs (Intel Xeon).", "search over packings with the learned potential PET-MAD-S and D3, 6 runs (54 to 90 atoms): 390 to 894 s each on 32 vCPUs (AMD EPYC).", "rev-vdW-DF2 relaxation in VASP, with the learned potential PET-MAD-S choosing the steps, 7 runs (63 to 90 atoms): 317 to 879 s each on 32 vCPUs (AMD EPYC, Intel Xeon).", "rev-vdW-DF2 relaxation in VASP, with the learned potential PET-MAD-S choosing the steps, 3 runs (36 atoms): 517 to 1,254 s each on 16 vCPUs (AMD EPYC, Intel Xeon).", "single points in VASP, in rev-vdW-DF2, optB88-vdW, BEEF-vdW, 2 runs (63 to 90 atoms): 386 to 756 s each on 32 vCPUs (AMD EPYC).", "single points in VASP, in r²SCAN+rVV10, 3 runs (36 to 90 atoms): 869 to 965 s each on 32 vCPUs (AMD EPYC).", "single points in VASP, in rev-vdW-DF2, with spin, 2 runs (63 to 90 atoms): 478 to 593 s each on 32 vCPUs (AMD EPYC).", "single points in VASP, in rev-vdW-DF2, optB88-vdW, BEEF-vdW (36 atoms): 1,138 s on 16 vCPUs (AMD EPYC).", "search over packings with the learned potential PET-MAD-S and D3, 6 runs (45 to 63 atoms): 154 to 406 s each on 16 vCPUs (AMD EPYC)."]}